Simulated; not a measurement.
{"formula": "Y2Ni9In", "space_group": "Cmmm", "property": "magnetic ground state among collinear orders", "method": {"name": "r²SCAN", "program": "dft", "known_error": "On metals of V to Ni other than oxides and halides in our tests, it told rightly whether a magnet has a net moment or is an antiferromagnet in 82 of 96, made strong magnets' net moments 14% too large on average, and gave moments to 13 of 22 that have no magnetic order. Its competing phases and elements may have used any of our builds. Put on one zero, their energies agreed within 0.13 meV per atom in nine of ten, but about one magnetic run in fifty ended in another state."}, "notes": ["The moments are spins alone, and a site's is that within a sphere whose radius is about 0.4 of its atom's shortest bond.", "A label such as Ni1 counts that element's sites, in the structure's order.", "Moments that are too large can reverse the polarisation's sign, as they do in iron.", "In our tests r²SCAN made most magnetic metals' net moments too large, a few by over half. A weak moment can be several times too large, and even a large one may not be real."], "caution": "Some of these results are doubtful; see the notes after them.", "values": {"magnetic_order": "ferromagnetic", "kind_of_order_is_decided_in_this_method": true, "net_moment_μB_per_formula_unit": 1.96, "magnetisation_T": 0.13, "site_moments_μB": {"Y": -0.05, "Ni1": 0.46, "Ni2": 0.39, "Ni3": 0.19, "Ni4": 0.23}, "spin_polarisation_at_fermi_level_percent": -45, "list_of_orders": [{"order": "parallel spins", "energy_meV_per_magnetic_atom": 0}, {"order": "spins opposed in all of the Ni4–Ni4 pairs at 4.11 Å (0.2 to 0.5 μB on only 7/9 of the Ni)", "energy_meV_per_magnetic_atom": 7.9}, {"order": "no moments", "energy_meV_per_magnetic_atom": 16.1}]}, "structure": {"cell": {"a": 4.836, "b": 8.744, "c": 8.028}, "sites": [["Y", "4k", 0, 0, 0.2264], ["Ni", "2b", 0.5, 0, 0], ["Ni", "4e", 0.25, 0.25, 0], ["Ni", "4f", 0.25, 0.25, 0.5], ["Ni", "8n", 0, 0.3188, 0.244], ["In", "2c", 0.5, 0, 0.5]], "relaxed_in": "r²SCAN", "starting_structure": "a guess, made by putting other elements into a structure that a learned potential had relaxed, and scaling its cell"}, "ground_state": {"method": "r²SCAN", "program": "dft", "energy_above_hull_meV_per_atom": 43}, "notes_on_the_results": {"notes": ["By their coarse meshes of k-points, the list's energies can be several meV off.", "The polarisation is averaged over about 0.1 eV, and is negative since it favours the minority spin.", "DFT often gives a metal weak moments that the real one lacks, so this one's may not be real.", "This is the lowest state found from 11 collinear starts. The list's distances and energies, per magnetic atom, are from rougher runs with fewer k-points, on the structure relaxed from parallel spins. With the two compared states relaxed and with the full k-points, the best other state lies 4.5 meV per magnetic atom higher. The atoms that count as magnetic here are 1/3 of the Ni."]}}